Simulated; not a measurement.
{"property": "how strain changes a point defect's energies", "host": "polar Hf0.5Zr0.5O2 with its cations ordered", "formula": "HfZrO4", "defect": "N on a site of O paired with W on a site of Hf", "symbol": "N_O–W_Hf", "method": "Plane-wave PAW DFT, in a supercell of 144 sites with one k-point away from Γ, Gaussian smearing of 0.01 eV and no symmetry, at 0 K and without vibrations, dispersion or spin–orbit coupling. Each charge starts from its own lowest site, structure and spin, which a search of many sites, rebonded shapes and random moves had found in r²SCAN and HSE06, without strain and with an older build. HSE06 relaxed the atoms to 0.005 eV/Å without strain, and to 0.01 at each strain of the series. DD-r²SCAN and r²SCAN each moved the atoms again, without strain. Each method has its own lattice and elastic constants, and its cutoff's middle is 510 eV in HSE06, 570 eV in DD-r²SCAN and 570 eV in r²SCAN. DD-r²SCAN is a dielectric-dependent global hybrid on r²SCAN, whose 20.5% of exact exchange is the inverse of r²SCAN's optical permittivity. Each relaxed cell was searched for lower electronic states, with an open shell's net spin held. A strained one starts from the unstrained structure and magnetic order, so another form may come lower under strain. Dipoles come from the stress less the perfect supercell's, averaged over the defect's own symmetry. Charged formation energies have Kumagai and Oba's correction, with r²SCAN's static permittivity and its slope in the strain. Their dipoles take the band edge's own slope, in place of the program's estimated offset.", "known_error": "Against measurements, and as a share of their mean size, HSE06 missed the volumes of 12 dopants in Si, Ge, GaAs and diamond by 20% on average, the pressure shifts of 16 levels in Si, Ge, GaAs and InP by 19%, and the traceless dipoles of 6 defects in Si and diamond by 26%, with every clear sign right. Most of those levels' shifts are largely the band's own. No other host was checked, and so no oxide or nitride.", "definitions": "Strain and stress are positive in tension. The conventional cell's a lies along x and its b in the plane of x and y, and tensors are listed as xx, yy, zz, yz, xz and xy. The elastic dipole is minus the formation energy's slope in the strain, with the atoms' chemical potentials fixed. The relaxation volume is that energy's slope in the pressure, where 1 Å³ is 6.24 meV/GPa. It's the crystal's change of volume at a fixed number of sites. An atom's listed neighbours are only its nearest, and may leave out bonds that are over about a tenth longer. A charged defect's values depend on where its electrons go, and have the Fermi level tied to the valence band's top unless they name the conduction band. Where a strain splits either edge, dipoles and slopes take its mean, while the series takes the highest valence state and the lowest conduction one. Under biaxial strain the crystal is a film on the named plane with a free face, and under uniaxial stress a bar along the named direction with free sides, both by linear elasticity. The values hold only for the printed form and its copies under the host's symmetry. Any form on an unlike site or along an unlike bond wasn't strained, though it can lie close in energy and have slopes of the other sign.", "notes": ["By the search it can also take the charge -5, -4, -3, +3, +5 and +7, at which it wasn't strained.", "All the methods share a supercell and k-point that needn't have the host's symmetry. Where an unpaired electron has nearly equal orbitals to choose from, that can pick one or turn the dipole.", "At a biaxial strain of +2% in HSE06, the charge +1 may have changed its form, as an atom moved 0.36 Å and its energy is 22 meV lower than the stresses account for."], "host_crystal": {"space_group": "Pc", "a_b_c_Å": {"HSE06": [5.256, 5.046, 5.072], "DD-r²SCAN": [5.242, 5.034, 5.059], "r²SCAN": [5.265, 5.051, 5.078]}, "β_in_HSE06_degrees": 90.2, "volume_per_atom_Å3": {"HSE06": 11.21, "DD-r²SCAN": 11.13, "r²SCAN": 11.25}, "bulk_modulus_GPa": {"HSE06": 215, "DD-r²SCAN": 227, "r²SCAN": 214}, "elastic_constants_in_HSE06_GPa": {"C11": 370, "C12": 141, "C13": 105, "C22": 415, "C23": 132, "C25": 3, "C33": 406, "C35": 3, "C44": 95, "C46": -2, "C55": 88, "C66": 130}, "band_gap_eV": {"HSE06": 5.63, "DD-r²SCAN": 6.36, "r²SCAN": 4.47}, "gap_under_pressure_meV_per_GPa": {"HSE06": 10.9, "DD-r²SCAN": 13.5, "r²SCAN": 13.0}, "dipole_to_add_per_unit_charge_for_the_conduction_band_in_HSE06_eV": [-0.3, 3.6, 4.3, 0.0, 0.6, 0.0]}, "states": [{"charge": 1, "net_spin_μB": 0, "structure_in_HSE06": {"point_group_within_0.1_Å": "1", "in_words": "One N has 1 W at 1.74 Å, 1 Hf at 2.32 Å and 1 Zr at 2.34 Å, and lies 0.22 Å from a site of O, which in the perfect crystal has 3 neighbours at a mean 2.11 Å. One W has 1 N at 1.74 Å, 4 O at 1.98 to 2.05 Å and 2 O at 2.26 to 2.35 Å, and lies on a site of Hf, which in the perfect crystal has 7 neighbours at a mean 2.15 Å.", "nearest_atoms_Å": ["W 0.40 -0.70 0.32", "N -0.40 0.70 -0.33", "O 0.90 0.16 2.03", "O -0.85 -1.69 1.52", "O 1.35 -1.99 -0.89", "O 2.16 0.16 -0.28", "O -1.16 -1.78 -0.91", "Hf -2.24 1.93 0.36", "Zr 0.12 1.93 -2.26", "O 1.71 -2.17 1.61"]}, "Bader_charges_and_volumes_in_HSE06": "N -1.33 e and 12.9 Å³; W +2.99 e and 9.2 Å³; the perfect host's Hf +2.78 e and 9.7 Å³; the perfect host's O -1.38 e and 11.9 Å³; the perfect host's Zr +2.74 e and 9.8 Å³", "elastic_dipole_eV": {"HSE06": [0.0, -6.6, -5.0, 0.1, 0.8, -2.7], "DD-r²SCAN": [-0.4, -6.8, -5.2, 0.1, 0.7, -2.7], "r²SCAN": [0.2, -5.8, -4.7, 0.0, 0.8, -2.6]}, "relaxation_volume_Å3": {"HSE06": -2.7, "DD-r²SCAN": -2.8, "r²SCAN": -2.4}, "relaxation_volume_with_the_Fermi_level_at_the_conduction_band_Å3": {"HSE06": -0.9, "DD-r²SCAN": -0.7, "r²SCAN": -0.3}, "slopes_of_the_formation_energy": {"meV_per_%_of_biaxial_strain": {"(0 0 1)": {"HSE06": 36, "DD-r²SCAN": 41, "r²SCAN": 28}}, "meV_per_%_of_strain_under_uniaxial_stress": {"[1 0 0]": {"HSE06": -28, "DD-r²SCAN": -26, "r²SCAN": -28}}}}, {"charge": 0, "net_spin_μB": 1, "structure_in_HSE06": {"point_group_within_0.04_Å": "1", "in_words": "One W has 1 N at 1.77 Å, 4 O at 1.99 to 2.12 Å and 1 O at 2.30 Å, and lies 0.24 Å from a site of Hf, which in the perfect crystal has 7 neighbours at a mean 2.15 Å. One N has 1 W at 1.77 Å, 1 Hf at 2.26 Å and 1 Zr at 2.32 Å, and lies 0.21 Å from a site of O, which in the perfect crystal has 3 neighbours at a mean 2.11 Å. The largest moments, in μB, are 0.80 on W.", "nearest_atoms_Å": ["N -0.48 0.65 -0.35", "W 0.49 -0.65 0.37", "O 0.89 0.15 2.15", "O 2.19 0.14 -0.34", "O 1.31 -2.09 -0.91", "O -0.93 -1.79 1.45", "Hf -2.28 1.84 0.32", "O 1.68 -2.17 1.60", "Zr 0.06 1.85 -2.26"]}, "Bader_charges_and_volumes_in_HSE06": "W +2.65 e and 10.4 Å³; N -1.46 e and 13.5 Å³", "elastic_dipole_eV": {"HSE06": [5.7, -0.8, 1.6, 1.9, 2.9, 0.2], "DD-r²SCAN": [5.6, -0.7, 1.7, 1.8, 2.8, 0.1], "r²SCAN": [5.5, -0.4, 1.8, 1.6, 2.7, 0.1]}, "relaxation_volume_Å3": {"HSE06": 1.8, "DD-r²SCAN": 1.7, "r²SCAN": 1.8}, "slopes_of_the_formation_energy": {"meV_per_%_of_biaxial_strain": {"(0 0 1)": {"HSE06": -39, "DD-r²SCAN": -39, "r²SCAN": -40}}, "meV_per_%_of_strain_under_uniaxial_stress": {"[1 0 0]": {"HSE06": -57, "DD-r²SCAN": -56, "r²SCAN": -54}}}}, {"charge": -1, "net_spin_μB": 2, "structure_in_HSE06": {"point_group_within_0.04_Å": "1", "in_words": "One N has 1 W at 2.05 Å, 2 Zr at 2.08 to 2.17 Å and 1 Hf at 2.19 Å, and lies on a site of O, which in the perfect crystal has 4 neighbours at a mean 2.19 Å. One W has 1 N at 2.05 Å and 6 O at 2.06 to 2.29 Å, and lies on a site of Hf, which in the perfect crystal has 7 neighbours at a mean 2.15 Å. The largest moments, in μB, are 1.50 on W.", "nearest_atoms_Å": ["N 0.51 -0.64 -0.62", "W -0.50 0.64 0.62", "O -1.45 2.31 -0.11", "O -0.01 1.68 2.33", "Zr -0.83 -1.63 -1.88", "O -1.94 -0.28 1.85", "O 1.14 1.76 -0.15", "Hf 2.05 -1.63 0.57", "Zr 1.70 0.65 -1.89", "O 0.67 -0.69 1.91", "O -2.14 -0.32 -0.65"]}, "Bader_charges_and_volumes_in_HSE06": "N -1.66 e and 12.1 Å³; W +2.42 e and 11.2 Å³", "elastic_dipole_eV": {"HSE06": [-2.8, 1.9, 1.2, 0.5, -1.0, 1.2], "DD-r²SCAN": [-2.3, 2.6, 2.1, 0.4, -1.0, 1.3], "r²SCAN": [-2.3, 2.3, 1.9, 0.4, -1.0, 1.3]}, "relaxation_volume_Å3": {"HSE06": -0.1, "DD-r²SCAN": 0.5, "r²SCAN": 0.4}, "relaxation_volume_with_the_Fermi_level_at_the_conduction_band_Å3": {"HSE06": -1.8, "DD-r²SCAN": -1.7, "r²SCAN": -1.7}, "slopes_of_the_formation_energy": {"meV_per_%_of_biaxial_strain": {"(0 0 1)": {"HSE06": 16, "DD-r²SCAN": 9, "r²SCAN": 11}}, "meV_per_%_of_strain_under_uniaxial_stress": {"[1 0 0]": {"HSE06": 35, "DD-r²SCAN": 34, "r²SCAN": 34}}}}], "levels": [{"transition": "(+1/0)", "above_the_valence_band_eV": {"HSE06": 3.68, "DD-r²SCAN": 4.0, "r²SCAN": 3.03}, "growth_of_its_distance_from_the_valence_band_meV_per_GPa": {"HSE06": 28, "DD-r²SCAN": 28, "r²SCAN": 27}, "growth_of_its_distance_from_the_conduction_band_meV_per_GPa": {"HSE06": -17, "DD-r²SCAN": -15, "r²SCAN": -14}}, {"transition": "(0/-1)", "notes": ["These charges' lowest forms are different centres, on unlike sites, along unlike axes or with their parts exchanged. So this level and its shifts hold only if the defect can move from one to the other."], "above_the_valence_band_eV": {"HSE06": 4.08, "DD-r²SCAN": 4.39, "r²SCAN": 3.38}, "growth_of_its_distance_from_the_valence_band_meV_per_GPa": {"HSE06": -12, "DD-r²SCAN": -7, "r²SCAN": -9}, "growth_of_its_distance_from_the_conduction_band_meV_per_GPa": {"HSE06": 22, "DD-r²SCAN": 21, "r²SCAN": 22}}], "agreement_of_the_methods": "Each of the defect's volumes and slopes has 3 methods. Of the 14 that aren't close to zero, they agree on every sign, and their range is a median 8% of the largest size. They agree on the order of the charges' volumes.", "series_in_HSE06": {"hydrostatic_pressure": {"volume_change_%": [-1.5, 0.0, 1.5], "pressure_GPa": [3.38, 0.0, -3.06], "band_gap_eV": [5.668, 5.627, 5.598], "charge_+1": {"change_in_formation_energy_meV": [-61, 0, 39], "the_same_at_the_conduction_band_meV": [-19, 0, 11], "mean_distance_from_N_to_its_1_nearest_W_Å": [1.741, 1.741, 1.742], "mean_distance_from_W_to_its_1_nearest_N_Å": [1.741, 1.741, 1.742]}, "charge_0": {"change_in_formation_energy_meV": [30, 0, -42], "mean_distance_from_W_to_its_1_nearest_N_Å": [1.768, 1.768, 1.768], "mean_distance_from_N_to_its_1_nearest_W_Å": [1.768, 1.768, 1.768]}, "charge_-1": {"change_in_formation_energy_meV": [3, 0, 4], "mean_distance_from_N_to_its_1_nearest_W_Å": [2.047, 2.049, 2.049], "mean_distance_from_W_to_its_1_nearest_N_Å": [2.047, 2.049, 2.049]}, "(+1/0)_above_the_valence_band_eV": [3.775, 3.685, 3.603], "(0/-1)_between_different_centres_above_the_valence_band_eV": [4.055, 4.082, 4.129]}, "biaxial_strain_on_(0 0 1)": {"strain_%": [-2.0, -1.0, 0.0, 1.0, 2.0], "stress_GPa": [-10.21, -4.89, 0.0, 4.36, 8.01], "volume_change_per_unit_strain": 1.42, "band_gap_eV": [5.648, 5.638, 5.627, 5.625, 5.643], "rise_of_the_valence_top_beyond_its_mean_slope_meV": [0, -1, 0, -4, -19], "charge_+1": {"change_in_formation_energy_meV": [-106, -46, 0, 15, -97], "the_same_at_the_conduction_band_meV": [-85, -35, 0, 13, -81], "mean_distance_from_N_to_its_1_nearest_W_Å": [1.737, 1.739, 1.741, 1.744, 1.752], "mean_distance_from_W_to_its_1_nearest_N_Å": [1.737, 1.739, 1.741, 1.744, 1.752]}, "charge_0": {"change_in_formation_energy_meV": [39, 29, 0, -50, -122], "mean_distance_from_W_to_its_1_nearest_N_Å": [1.764, 1.766, 1.768, 1.77, 1.772], "mean_distance_from_N_to_its_1_nearest_W_Å": [1.764, 1.766, 1.768, 1.77, 1.772]}, "charge_-1": {"change_in_formation_energy_meV": [-42, -18, 0, 16, 35], "mean_distance_from_N_to_its_1_nearest_W_Å": [2.051, 2.05, 2.049, 2.045, 2.037], "mean_distance_from_W_to_its_1_nearest_N_Å": [2.051, 2.05, 2.049, 2.045, 2.037]}, "(+1/0)_above_the_valence_band_eV": [3.83, 3.76, 3.685, 3.62, 3.66], "(0/-1)_between_different_centres_above_the_valence_band_eV": [4.001, 4.035, 4.082, 4.148, 4.239]}, "uniaxial_stress_along_[1 0 0]": {"strain_%": [-1.0, 0.0, 1.0], "stress_GPa": [-3.24, 0.0, 2.98], "volume_change_per_unit_strain": 0.55, "band_gap_eV": [5.607, 5.627, 5.648], "charge_+1": {"change_in_formation_energy_meV": [24, 0, -35], "the_same_at_the_conduction_band_meV": [4, 0, -14], "mean_distance_from_N_to_its_1_nearest_W_Å": [1.741, 1.741, 1.742], "mean_distance_from_W_to_its_1_nearest_N_Å": [1.741, 1.741, 1.742]}, "charge_0": {"change_in_formation_energy_meV": [52, 0, -62], "mean_distance_from_W_to_its_1_nearest_N_Å": [1.768, 1.768, 1.768], "mean_distance_from_N_to_its_1_nearest_W_Å": [1.768, 1.768, 1.768]}, "charge_-1": {"change_in_formation_energy_meV": [-37, 0, 34], "mean_distance_from_N_to_its_1_nearest_W_Å": [2.051, 2.049, 2.046], "mean_distance_from_W_to_its_1_nearest_N_Å": [2.051, 2.049, 2.046]}, "(+1/0)_above_the_valence_band_eV": [3.713, 3.685, 3.659], "(0/-1)_between_different_centres_above_the_valence_band_eV": [3.993, 4.082, 4.177]}}, "run_times": ["HSE06 relaxation and search for lower states of the perfect supercell, in the DFT code (144 atoms): 38 s on one H100.", "HSE06 relaxation and search for lower states, in the DFT code, 4 runs (144 atoms): 39 to 49 s each on one H100.", "HSE06 relaxations and searches for lower states under strain of the perfect supercell, in the DFT code, 2 runs (144 atoms): 71 to 140 s each on one H200.", "HSE06 relaxations and searches for lower states under strain of the perfect supercell, in the DFT code (144 atoms): 72 s on one H100.", "HSE06 relaxations and searches for lower states under strain, in the DFT code, 3 runs (144 atoms): 252 to 308 s each on one H100.", "DD-r²SCAN relaxation and search for lower states of the perfect supercell, in the DFT code (144 atoms): 51 s on one H100.", "DD-r²SCAN relaxation and search for lower states, in the DFT code, 3 runs (144 atoms): 47 to 62 s each on one H100.", "r²SCAN relaxation and search for lower states of the perfect supercell, in the DFT code (144 atoms): 185 s on 8 vCPUs (AMD EPYC).", "r²SCAN relaxation and search for lower states, in the DFT code, 3 runs (144 atoms): 502 to 635 s each on 8 vCPUs (AMD EPYC 9755)."]}